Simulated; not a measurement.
{"material": "Pnma SrGd₂O₄(001) on Fd-3m Gd₂Ti₂O₇(110)", "family": "junctions of semiconductors and insulators", "design": {"substrate": "Gd2Ti2O7", "film": "SrGd2O4", "fit": 1}, "method": "One abrupt interface between two stoichiometric slabs in vacuum, at 0 K, with the film strained to the substrate. Indices are on the axes of each space group's standard setting. Each crystal was relaxed beforehand in r²SCAN+rVV10 in VASP. The learned potential PET-MAD ranked its faces and endings, and with D3 chose the arrangement, and but for magnetic metals and some other magnets set the film's thinning and inner displacements and each slab's far face, which DFT holds as they are. r²SCAN+rVV10 in our DFT code (PAW, 480 eV, dipole correction) relaxed up to 6 Å on each side of the interface, and the same atoms of each slab alone, for up to three pairs of endings. The values are those of the pair with the highest work of separation less the cost of its two cuts, which is the potential's less what the bare slabs gain in DFT. Band edges are those of the unstrained bulk crystals in HSE06, plus any spin–orbit shift from r²SCAN in VASP, lined up by the atoms' potentials in each slab's middle, and followed to the interface along any field there.", "check_against_measurements": {"summary": "The valence offsets were compared with published measurements on 103 pairs, whatever face was measured, and the conduction offsets on 40, many of them derived from measured gaps. They were 0.91 and 0.93 eV off (root mean square). Half of the valence offsets were within 0.38 eV, but 19 missed by over 1 eV, and the worst by 3.9 eV. Sorted afterwards, those with a face that is said to be made neutral by a partly filled plane, or with a warning of a field, did no better than predicting no change, and those with a gap of over 6 eV were about 1.2 eV off. The work and the dipole are unchecked. About a fifth of the library was added after this comparison: most of its magnets, ordered alloys and semimetals, every crystal of over 24 atoms, and those with Pr, Nd or a noble gas.", "properties": {"valence offset": {"bar": "missed, with a mean error in a change of 0.92 eV, against a bar of 0.35 and 1.76 for predicting no change", "least_change_taken_as_resolved": "0.95 eV"}, "conduction offset": {"bar": "missed, with a mean error in a change of 0.70 eV, against a bar of 0.35 and 1.42 for predicting no change", "least_change_taken_as_resolved": "0.95 eV"}}}, "known_limit": "Where our DFT code holds a lanthanide's 4f shell in the core, it uses pslibrary's PAW files with an added f projector. That projector was set by agreement with VASP, so a repeat in VASP isn't wholly independent.", "warnings": ["The 4f electrons of Gd are held in the core, as for a trivalent atom, by pslibrary's PAW files with an added f projector that was set by agreement with VASP.", "Only those faces of SrGd₂O₄ that have small cells were tried, so it may have one of lower energy.", "Nothing tests how far the two crystals would react in time, or whether this interface could be grown. Other faces, endings or oxygen contents can give very different values."], "caution": "Some of these results are doubtful; see the notes after them.", "substrate": {"formula": "Gd2Ti2O7", "space_group": "Fd-3m", "lattice_lengths_A": [10.132, 10.132, 10.132], "face": "(110)", "cells_in_the_ending": 1, "outer_planes_before_relaxing": "O₂, GdTi at 0.3 Å, O₂ at 0.7 Å, Gd₂Ti₂O₆ at 2.1 Å (the cut goes through a plane of O₄, and leaves it partly filled, with O₂)", "on_the_relaxed_bare_face": "each element's outermost atom lies at a depth of 0.0 Å for O, 0.3 Å for Gd and 0.4 Å for Ti", "hse06_gap_eV": 4.49, "r2scan_rvv10_gap_without_spin_orbit_coupling_eV": 3.29, "spin_orbit_coupling_included": true, "bare_ionisation_energy_eV": 6.95, "bare_electron_affinity_eV": 2.46}, "film": {"formula": "SrGd2O4", "space_group": "Pnma", "lattice_lengths_A": [10.054, 3.45, 11.98], "face": "(001)", "cells_in_the_ending": 1, "outer_planes_before_relaxing": "O, O at 0.4 Å, Sr at 0.8 Å, Gd₂ at 1.3 Å", "on_the_relaxed_bare_face": "each element's outermost atom lies at a depth of 0.0 Å for O, 0.8 Å for Sr and 0.9 Å for Gd", "note": "The lattice lengths are the unstrained crystal's, and the bare levels the strained film's.", "hse06_gap_eV": 5.09, "r2scan_rvv10_gap_without_spin_orbit_coupling_eV": 4.07, "spin_orbit_coupling_included": true, "bare_ionisation_energy_eV": 5.98, "bare_electron_affinity_eV": 0.89}, "fit": "2 cells of SrGd₂O₄(001) on 1 of Gd₂Ti₂O₇(110), with [010] along [1-10], in 72.6 Å² and 244 atoms; the film is strained by +3.8% and +0.8% in the plane and −1.1% along its normal", "values": {"valence_offset_eV": 0.53, "conduction_offset_eV": 1.13, "work_of_separation_J_per_m2": 1.29, "shortest_distance_across_A": 1.87, "interface_dipole_eV": -0.43, "alignment": "staggered (type II), with the lower conduction edge in Gd₂Ti₂O₇ and the higher valence edge in SrGd₂O₄"}, "standard_errors": {}, "definitions": {"valence_offset_eV": "The film's valence edge less the substrate's.", "conduction_offset_eV": "The film's conduction edge less the substrate's.", "work_of_separation_J_per_m2": "The energy to part the interface into two relaxed slabs, with the film still strained.", "shortest_distance_across_A": "The shortest distance between an atom of the substrate and one of the film.", "interface_dipole_eV": "How far joining raises the film's levels against the substrate's, from where a common vacuum level puts them."}, "search": ["the learned potential PET-MAD, with D3's dispersion, relaxed 32 placings, and has a work of separation of 1.46 J/m² for this one", "Gd₂Ti₂O₇ ends, before relaxing and in one cell of its face, in O₂, GdTi at 0.3 Å, O₂ at 0.7 Å, Gd₂Ti₂O₆ at 2.1 Å (the cut goes through a plane of O₄, and leaves it partly filled, with O₂)", "SrGd₂O₄ ends, before relaxing and in one cell of its face, in O, O at 0.4 Å, Sr at 0.8 Å, Gd₂ at 1.3 Å", "the potential has no spin, and was given Y in place of Gd"], "other_endings": [], "bonding": "shortest distance across 1.87 Å (O–Ti, the film's atom first); contacts within 1.17 times their covalent radii and 0.7 Å of both atoms' shortest: O–Ti 1.4 per nm² at 1.87 Å, O–Gd 1.4 per nm² at 2.12 Å, Sr–O 5.5 per nm² at 2.62–2.91 Å", "structure": {"cell_A": [[7.165, 0.0, 0.0], [0.0, 10.132, 0.0], [0.0, 0.0, 60.48]], "symbols": "O O Gd Ti O O Gd Gd Ti Ti O O O O O O O O O O Gd Gd Ti Ti O O O O Gd Gd Ti Ti O O O O O O O O O O Gd Gd Ti Ti O O O O Gd Gd Ti Ti O O O O O O O O O O Gd Gd Ti Ti O O O O Gd Gd Ti Ti O O O O O O O O O O Gd Gd Ti Ti O O O O Gd Gd Ti Ti O O O O O O O O O O Gd Gd Ti Ti O O O O Gd Gd Ti Ti O O O O O O O O Gd Ti O O O O Sr Gd Gd O O O O Gd Gd Sr O O O O Sr Gd Gd O O O O Gd Gd Sr O O O O Sr Gd Gd O O O O Gd Gd Sr O O O O Sr Gd Gd O O O O Gd Gd Sr O O O O Sr Gd Gd O O O O Gd Gd Sr O O O O Sr Gd Gd O O O O Gd Gd Sr O O O O Sr Gd Gd O O O O Gd Gd Sr O O O O Sr Gd Gd O O O O Gd Gd Sr O O", "substrate_atoms": 132, "positions_from_the_learned_potential_A": [[2.02, 7.67, 7.52], [5.14, 7.67, 7.52], [7.16, 9.12, 7.84], [3.58, 8.65, 7.87], [5.0, 0.04, 8.05], [2.17, 0.04, 8.05], [5.36, 6.44, 9.49], [1.81, 6.44, 9.49], [5.28, 1.11, 9.55], [1.88, 1.1, 9.55], [7.16, 7.86, 9.53], [3.58, 5.24, 9.47], [3.58, 1.97, 9.46], [0.0, 0.84, 9.18], [3.58, 8.11, 9.58], [7.16, 4.92, 9.4], [5.14, 10.13, 10.98], [5.71, 2.63, 10.77], [1.45, 2.63, 10.77], [2.02, 10.12, 10.98], [3.58, 3.73, 10.97], [0.0, 8.75, 11.47], [3.58, 8.81, 11.44], [0.0, 3.93, 10.95], [2.13, 7.63, 11.63], [1.45, 5.11, 11.59], [5.72, 5.11, 11.58], [5.04, 7.63, 11.63], [1.73, 1.42, 13.04], [5.43, 1.41, 13.05], [1.81, 6.25, 13.06], [5.38, 6.26, 13.06], [3.58, 2.61, 12.97], [7.16, 0.07, 13.09], [7.16, 7.16, 13.07], [3.58, 5.59, 13.1], [7.16, 3.01, 13.03], [3.58, 9.74, 13.03], [1.46, 5.07, 14.49], [2.12, 7.6, 14.49], [5.04, 7.6, 14.49], [5.7, 5.07, 14.49], [0.0, 8.87, 14.82], [3.58, 3.8, 14.82], [0.0, 3.8, 14.82], [3.58, 8.87, 14.82], [5.7, 2.53, 15.15], [5.04, 0.0, 15.15], [2.12, 0.0, 15.15], [1.46, 2.53, 15.15], [5.37, 6.33, 16.61], [1.79, 6.33, 16.61], [5.37, 1.27, 16.61], [1.79, 1.27, 16.61], [0.0, 7.6, 16.61], [3.58, 5.07, 16.61], [3.58, 2.07, 16.61], [0.0, 0.47, 16.61], [3.58, 8.07, 16.61], [0.0, 4.6, 16.61], [5.04, 0.0, 18.07], [5.7, 2.53, 18.07], [1.46, 2.53, 18.07], [2.12, 0.0, 18.07], [3.58, 3.8, 18.4], [0.0, 8.87, 18.4], [3.58, 8.87, 18.4], [0.0, 3.8, 18.4], [2.12, 7.6, 18.74], [1.46, 5.07, 18.74], [5.7, 5.07, 18.74], [5.04, 7.6, 18.74], [1.79, 1.27, 20.2], [5.37, 1.27, 20.2], [1.79, 6.33, 20.2], [5.37, 6.33, 20.2], [3.58, 2.53, 20.2], [0.0, 0.0, 20.2], [0.0, 7.13, 20.2], [3.58, 5.53, 20.2], [0.0, 3.0, 20.2], [3.58, 9.66, 20.2], [1.46, 5.07, 21.66], [2.12, 7.6, 21.66], [5.04, 7.6, 21.66], [5.7, 5.07, 21.66], [0.0, 8.87, 21.99], [3.58, 3.8, 21.99], [0.0, 3.8, 21.99], [3.58, 8.87, 21.99], [5.7, 2.53, 22.32], [5.04, 0.0, 22.32], [2.12, 0.0, 22.32], [1.46, 2.53, 22.32], [5.34, 6.45, 23.71], [1.86, 6.48, 23.72], [5.38, 1.21, 23.72], [1.77, 1.2, 23.73], [0.0, 7.67, 23.82], [3.58, 5.12, 23.7], [3.57, 2.07, 23.71], [7.16, 0.48, 23.76], [3.6, 8.07, 23.77], [0.01, 4.68, 23.81], [4.99, 0.09, 25.25], [5.71, 2.59, 25.15], [1.42, 2.58, 25.16], [2.14, 0.07, 25.25], [3.57, 3.64, 25.29], [7.16, 8.87, 25.78], [3.61, 9.07, 25.86], [7.13, 3.73, 25.44], [2.12, 7.72, 25.96], [1.66, 5.09, 25.87], [5.54, 5.1, 25.84], [5.1, 7.75, 26.02], [1.72, 1.39, 27.29], [5.34, 1.37, 27.43], [1.8, 6.32, 27.18], [5.5, 6.28, 27.22], [3.53, 2.73, 27.2], [7.14, 0.14, 27.38], [0.06, 7.07, 27.43], [3.65, 6.22, 27.76], [7.12, 3.06, 27.29], [3.55, 9.92, 27.48], [1.56, 5.06, 28.72], [5.82, 5.03, 28.64], [3.77, 4.15, 28.85], [0.24, 3.86, 29.0], [5.22, 2.22, 29.44], [1.45, 2.35, 29.37], [3.5, 8.93, 52.96], [5.29, 1.92, 52.24], [3.5, 6.71, 52.21], [5.29, 9.81, 52.06], [3.5, 3.11, 51.87], [5.29, 4.82, 51.78], [5.29, 7.75, 50.79], [3.5, 0.26, 50.38], [3.5, 3.43, 49.77], [5.29, 4.96, 49.4], [3.5, 8.44, 49.32], [5.29, 1.52, 49.04], [3.5, 6.23, 48.61], [5.29, 9.05, 48.18], [5.29, 3.99, 47.38], [3.5, 1.22, 46.95], [5.3, 6.66, 46.59], [3.5, 3.39, 46.16], [5.29, 9.99, 46.15], [3.51, 8.52, 45.76], [3.51, 5.39, 45.07], [5.29, 2.9, 44.57], [5.3, 9.91, 43.87], [3.5, 8.44, 43.49], [5.29, 4.91, 43.47], [3.5, 1.64, 43.05], [5.3, 7.07, 42.7], [3.5, 4.31, 42.25], [3.5, 9.38, 41.46], [5.29, 2.01, 41.02], [3.5, 6.71, 40.66], [5.29, 9.97, 40.24], [3.5, 3.37, 40.22], [5.29, 4.84, 39.84], [5.29, 7.97, 39.14], [3.5, 0.33, 38.65], [3.5, 3.45, 37.95], [5.29, 4.92, 37.57], [3.5, 8.45, 37.55], [5.29, 1.59, 37.12], [3.5, 6.29, 36.76], [5.29, 9.05, 36.33], [5.3, 3.82, 35.68], [3.5, 1.14, 35.14], [5.29, 6.7, 34.75], [3.5, 3.31, 34.45], [5.28, 10.07, 34.28], [3.5, 8.54, 33.93], [3.51, 5.33, 33.49], [5.3, 2.74, 32.98], [5.27, 9.89, 31.96], [3.51, 8.29, 31.81], [5.32, 4.85, 31.95], [3.46, 1.7, 31.21], [5.29, 7.03, 31.62], [3.52, 4.15, 30.93], [7.09, 8.93, 52.96], [1.71, 1.92, 52.24], [7.08, 6.71, 52.21], [1.71, 9.81, 52.06], [7.08, 3.11, 51.87], [1.71, 4.82, 51.78], [1.71, 7.75, 50.79], [7.09, 0.26, 50.38], [7.08, 3.43, 49.77], [1.71, 4.96, 49.4], [7.09, 8.44, 49.32], [1.71, 1.52, 49.04], [7.08, 6.23, 48.61], [1.71, 9.05, 48.18], [1.71, 3.99, 47.38], [7.09, 1.22, 46.95], [1.71, 6.66, 46.59], [7.09, 3.39, 46.16], [1.71, 9.99, 46.15], [7.09, 8.52, 45.76], [7.09, 5.39, 45.07], [1.71, 2.9, 44.57], [1.71, 9.91, 43.87], [7.09, 8.44, 43.49], [1.71, 4.91, 43.47], [7.09, 1.64, 43.05], [1.71, 7.07, 42.7], [7.09, 4.31, 42.25], [7.09, 9.38, 41.46], [1.71, 2.01, 41.02], [7.08, 6.71, 40.66], [1.71, 9.97, 40.24], [7.09, 3.37, 40.22], [1.71, 4.84, 39.84], [1.71, 7.97, 39.14], [7.09, 0.33, 38.65], [7.09, 3.45, 37.95], [1.71, 4.92, 37.57], [7.09, 8.45, 37.55], [1.71, 1.59, 37.12], [7.08, 6.29, 36.76], [1.71, 9.05, 36.33], [1.71, 3.82, 35.68], [7.08, 1.14, 35.13], [1.72, 6.71, 34.74], [7.09, 3.31, 34.45], [1.71, 10.07, 34.27], [7.08, 8.53, 33.94], [7.09, 5.32, 33.46], [1.72, 2.75, 32.98], [1.7, 9.9, 31.94], [7.09, 8.26, 31.83], [1.72, 4.86, 31.94], [6.98, 1.62, 31.23], [1.71, 7.03, 31.67], [7.09, 4.07, 30.85]], "relaxed_positions_A": [[2.02, 7.67, 7.52], [5.14, 7.67, 7.52], [7.16, 9.12, 7.84], [3.58, 8.65, 7.87], [5.0, 0.04, 8.05], [2.17, 0.04, 8.05], [5.36, 6.44, 9.49], [1.81, 6.44, 9.49], [5.28, 1.11, 9.55], [1.88, 1.1, 9.55], [7.16, 7.86, 9.53], [3.58, 5.24, 9.47], [3.58, 1.97, 9.46], [0.0, 0.84, 9.18], [3.58, 8.11, 9.58], [7.16, 4.92, 9.4], [5.14, 10.13, 10.98], [5.71, 2.63, 10.77], [1.45, 2.63, 10.77], [2.02, 10.12, 10.98], [3.58, 3.73, 10.97], [0.0, 8.75, 11.47], [3.58, 8.81, 11.44], [0.0, 3.93, 10.95], [2.13, 7.63, 11.63], [1.45, 5.11, 11.59], [5.72, 5.11, 11.58], [5.04, 7.63, 11.63], [1.73, 1.42, 13.04], [5.43, 1.41, 13.05], [1.81, 6.25, 13.06], [5.38, 6.26, 13.06], [3.58, 2.61, 12.97], [7.16, 0.07, 13.09], [7.16, 7.16, 13.07], [3.58, 5.59, 13.1], [7.16, 3.01, 13.03], [3.58, 9.74, 13.03], [1.46, 5.07, 14.49], [2.12, 7.6, 14.49], [5.04, 7.6, 14.49], [5.7, 5.07, 14.49], [0.0, 8.87, 14.82], [3.58, 3.8, 14.82], [0.0, 3.8, 14.82], [3.58, 8.87, 14.82], [5.7, 2.53, 15.15], [5.04, 0.0, 15.15], [2.12, 0.0, 15.15], [1.46, 2.53, 15.15], [5.37, 6.33, 16.61], [1.79, 6.33, 16.61], [5.37, 1.27, 16.61], [1.79, 1.27, 16.61], [0.0, 7.6, 16.61], [3.58, 5.07, 16.61], [3.58, 2.07, 16.61], [0.0, 0.47, 16.61], [3.58, 8.07, 16.61], [0.0, 4.6, 16.61], [5.04, 0.0, 18.07], [5.7, 2.53, 18.07], [1.46, 2.53, 18.07], [2.12, 0.0, 18.07], [3.58, 3.8, 18.4], [0.0, 8.87, 18.4], [3.58, 8.87, 18.4], [0.0, 3.8, 18.4], [2.12, 7.6, 18.74], [1.46, 5.07, 18.74], [5.7, 5.07, 18.74], [5.04, 7.6, 18.74], [1.79, 1.27, 20.2], [5.37, 1.27, 20.2], [1.79, 6.33, 20.2], [5.37, 6.33, 20.2], [3.58, 2.53, 20.2], [0.0, 0.0, 20.2], [0.0, 7.13, 20.2], [3.58, 5.53, 20.2], [0.0, 3.0, 20.2], [3.58, 9.66, 20.2], [1.46, 5.07, 21.66], [2.12, 7.6, 21.66], [5.04, 7.6, 21.66], [5.7, 5.07, 21.66], [0.0, 8.87, 21.99], [3.58, 3.8, 21.99], [0.0, 3.8, 21.99], [3.58, 8.87, 21.99], [5.7, 2.53, 22.32], [5.04, 0.0, 22.32], [2.12, 0.0, 22.32], [1.46, 2.53, 22.32], [5.32, 6.46, 23.77], [1.84, 6.46, 23.77], [5.38, 1.19, 23.75], [1.78, 1.19, 23.75], [0.0, 7.67, 23.84], [3.58, 5.12, 23.73], [3.58, 2.04, 23.73], [7.16, 0.49, 23.76], [3.58, 8.1, 23.77], [0.0, 4.63, 23.81], [5.01, 0.06, 25.24], [5.72, 2.55, 25.18], [1.43, 2.55, 25.19], [2.13, 0.05, 25.25], [3.58, 3.62, 25.34], [7.17, 8.85, 25.8], [3.59, 9.02, 25.85], [7.15, 3.71, 25.47], [2.12, 7.69, 25.97], [1.62, 5.06, 25.87], [5.56, 5.07, 25.86], [5.07, 7.71, 25.98], [1.73, 1.38, 27.36], [5.38, 1.37, 27.42], [1.74, 6.25, 27.22], [5.47, 6.25, 27.23], [3.55, 2.72, 27.29], [7.15, 0.09, 27.48], [0.03, 7.06, 27.37], [3.6, 6.18, 27.72], [7.14, 3.05, 27.3], [3.57, 9.91, 27.46], [1.47, 5.04, 28.71], [5.78, 5.06, 28.67], [3.68, 4.19, 28.92], [0.1, 3.75, 29.11], [5.5, 2.37, 29.45], [1.46, 2.38, 29.44], [3.52, 9.01, 53.17], [5.31, 2.0, 52.45], [3.52, 6.79, 52.42], [5.31, 9.89, 52.27], [3.52, 3.19, 52.08], [5.31, 4.9, 51.99], [5.31, 7.83, 50.99], [3.52, 0.34, 50.59], [3.52, 3.51, 49.98], [5.31, 5.04, 49.61], [3.52, 8.52, 49.53], [5.31, 1.6, 49.25], [3.52, 6.31, 48.82], [5.31, 9.13, 48.39], [5.31, 4.07, 47.59], [3.52, 1.3, 47.15], [5.32, 6.74, 46.8], [3.52, 3.47, 46.37], [5.31, 10.07, 46.35], [3.53, 8.6, 45.97], [3.53, 5.47, 45.27], [5.31, 2.98, 44.78], [5.32, 9.99, 44.08], [3.52, 8.52, 43.7], [5.31, 4.99, 43.68], [3.52, 1.72, 43.26], [5.32, 7.15, 42.9], [3.52, 4.39, 42.46], [3.52, 9.46, 41.67], [5.32, 2.09, 41.23], [3.52, 6.79, 40.87], [5.31, 10.05, 40.44], [3.52, 3.45, 40.43], [5.31, 4.92, 40.05], [5.31, 8.05, 39.35], [3.52, 0.41, 38.85], [3.52, 3.54, 38.15], [5.31, 5.0, 37.77], [3.52, 8.54, 37.75], [5.31, 1.67, 37.33], [3.52, 6.37, 36.97], [5.31, 9.13, 36.53], [5.32, 3.91, 35.84], [3.52, 1.22, 35.33], [5.31, 6.78, 34.97], [3.53, 3.39, 34.62], [5.31, 10.15, 34.47], [3.52, 8.58, 34.12], [3.53, 5.44, 33.61], [5.32, 2.78, 33.11], [5.29, 10.0, 32.11], [3.53, 8.37, 31.97], [5.34, 4.94, 32.08], [3.5, 1.75, 31.42], [5.31, 7.11, 31.68], [3.54, 4.16, 31.04], [7.11, 9.01, 53.17], [1.73, 2.0, 52.45], [7.1, 6.79, 52.42], [1.73, 9.89, 52.27], [7.11, 3.19, 52.08], [1.73, 4.9, 51.99], [1.73, 7.83, 50.99], [7.11, 0.34, 50.59], [7.1, 3.51, 49.98], [1.73, 5.04, 49.61], [7.11, 8.52, 49.53], [1.73, 1.6, 49.25], [7.1, 6.31, 48.82], [1.73, 9.13, 48.39], [1.73, 4.07, 47.59], [7.11, 1.3, 47.15], [1.73, 6.74, 46.8], [7.11, 3.47, 46.37], [1.73, 10.07, 46.35], [7.11, 8.6, 45.97], [7.11, 5.47, 45.27], [1.73, 2.98, 44.78], [1.73, 9.99, 44.08], [7.11, 8.52, 43.7], [1.73, 4.99, 43.68], [7.11, 1.72, 43.26], [1.73, 7.15, 42.9], [7.11, 4.39, 42.46], [7.11, 9.46, 41.67], [1.73, 2.09, 41.23], [7.1, 6.79, 40.87], [1.73, 10.05, 40.44], [7.11, 3.45, 40.43], [1.73, 4.92, 40.05], [1.73, 8.05, 39.35], [7.11, 0.41, 38.85], [7.11, 3.54, 38.15], [1.73, 5.0, 37.77], [7.11, 8.54, 37.75], [1.73, 1.67, 37.33], [7.1, 6.37, 36.97], [1.73, 9.13, 36.53], [1.73, 3.91, 35.84], [7.11, 1.21, 35.33], [1.74, 6.78, 34.96], [7.11, 3.38, 34.62], [1.73, 10.15, 34.47], [7.1, 8.58, 34.11], [7.11, 5.42, 33.59], [1.74, 2.79, 33.11], [1.73, 10.0, 32.1], [7.11, 8.35, 31.96], [1.74, 4.94, 32.06], [7.05, 1.68, 31.44], [1.74, 7.11, 31.71], [7.12, 4.12, 30.94]], "largest_force_eV_per_A": 0.15}, "notes_on_the_results": {"warnings": ["Gd₂Ti₂O₇'s bare levels, and so the dipole, are those of its partly filled plane, and may be far from a real surface's. So may the line-up, where the crystals hardly bond.", "In the slab of SrGd₂O₄, the elements' potentials have shifted from the bulk's by amounts that differ by 0.36 eV, and their mean places its edges.", "Relaxation hadn't settled in the joined cell (0.15 eV/Å)."]}, "run_times": ["structure search with the learned potential PET-MAD and D3 (244 atoms): 748 s on 16 vCPUs (AMD EPYC).", "r²SCAN+rVV10 potentials and edges of a bulk crystal in our DFT code, 2 runs (22 to 28 atoms): 7 to 9 s each on 16 vCPUs (AMD EPYC).", "HSE06 band edges of a bulk crystal in our DFT code, 2 runs (22 to 28 atoms): 85 to 91 s each on 60 vCPUs (AMD EPYC).", "r²SCAN+rVV10 relaxation of a slab in our DFT code, 5 runs (112 to 244 atoms): 378 to 5,820 s each on 16 vCPUs (Intel Xeon).", "r²SCAN+rVV10 single point of a slab in our DFT code, 3 runs (112 to 244 atoms): 231 to 3,567 s each on 16 vCPUs (AMD EPYC, Intel Xeon)."]}